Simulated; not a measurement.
{"formula": "YHf3", "space_group": "P6_3/mmc", "property": "Bader charges", "method": {"name": "r²SCAN, with Bader's analysis of the density", "program": "our DFT code", "known_error": "In our tests on over 100 crystals, our DFT code's and VASP's mean charges of an element differed by 0.01 e in the median, and by about 0.3 e at most, in perchlorates, where our DFT code's match a calculation with all the electrons."}, "notes": ["A Bader charge is not an oxidation state: in a salt it's usually smaller, and in an alloy it also counts how the atoms share the space.", "Our own script averages the atoms' charges, and gives any maximum of the density on a bond between two like atoms of a non-metal or metalloid to those atoms.", "Electrons between the atoms, as in an electride, count as an atom's unless the density has a maximum there.", "The values leave out spin–orbit coupling."], "values": {"mean_charges_e": {"Y": 1.2, "Hf": -0.4}, "mean_basin_volumes_Å3": {"Y": 17.4, "Hf": 26.8}}, "structure": {"cell": {"a": 6.627, "c": 5.132}, "sites": [["Y", "2c", "1/3", "2/3", 0.25], ["Hf", "6h", 0.8406, 0.6812, 0.25]], "relaxed_in": "r²SCAN", "starting_structure": "a guess, made by putting other elements into another crystal's structure, and relaxing or resizing it with learned potentials"}, "ground_state": {"method": "r²SCAN", "program": "our DFT code", "energy_above_hull_meV_per_atom": 116, "magnetic_order": "none"}, "run_times": {"this_property": ["Our DFT code, r²SCAN single point with Bader charges (8 atoms, 640 k-points): 38 s on 4 vCPUs (Intel Xeon)."]}}